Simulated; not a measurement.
{"material": "P2₁2₁2₁ ZnO₂H₂(010) on Fddd RuGa₂(010)", "family": "junctions of semiconductors and insulators", "design": {"substrate": "RuGa2", "film": "ZnO2H2", "fit": 1}, "method": "One abrupt interface between two stoichiometric slabs in vacuum, at 0 K, with the film strained to the substrate. Indices are on the axes of each space group's standard setting. Each crystal was relaxed beforehand in r²SCAN+rVV10 in VASP. The learned potential PET-MAD ranked its faces and endings, and with D3 chose the arrangement, and but for magnetic metals and some other magnets set the film's thinning and inner displacements and each slab's far face, which DFT holds as they are. r²SCAN+rVV10 in our DFT code (PAW, 480 eV, dipole correction) relaxed up to 6 Å on each side of the interface, and the same atoms of each slab alone, for up to three pairs of endings. The values are those of the pair with the highest work of separation less the cost of its two cuts, which is the potential's less what the bare slabs gain in DFT. Band edges are those of the unstrained bulk crystals in HSE06, plus any spin–orbit shift from r²SCAN in VASP, lined up by the atoms' potentials in each slab's middle, and followed to the interface along any field there.", "check_against_measurements": {"summary": "The valence offsets were compared with published measurements on 103 pairs, whatever face was measured, and the conduction offsets on 40, many of them derived from measured gaps. They were 0.91 and 0.93 eV off (root mean square). Half of the valence offsets were within 0.38 eV, but 19 missed by over 1 eV, and the worst by 3.9 eV. Sorted afterwards, those with a face that is said to be made neutral by a partly filled plane, or with a warning of a field, did no better than predicting no change, and those with a gap of over 6 eV were about 1.2 eV off. The work and the dipole are unchecked. About a fifth of the library was added after this comparison: most of its magnets, ordered alloys and semimetals, every crystal of over 24 atoms, and those with Pr, Nd or a noble gas.", "properties": {"valence offset": {"bar": "missed, with a mean error in a change of 0.92 eV, against a bar of 0.35 and 1.76 for predicting no change", "least_change_taken_as_resolved": "0.95 eV"}, "conduction offset": {"bar": "missed, with a mean error in a change of 0.70 eV, against a bar of 0.35 and 1.42 for predicting no change", "least_change_taken_as_resolved": "0.95 eV"}}}, "warnings": ["Nothing tests how far the two crystals would react in time, or whether this interface could be grown. Other faces, endings or oxygen contents can give very different values."], "caution": "Some of these results are doubtful; see the notes after them.", "substrate": {"formula": "RuGa2", "space_group": "Fddd", "lattice_lengths_A": [4.714, 8.158, 8.668], "face": "(010)", "cells_in_the_ending": 1, "outer_planes_before_relaxing": "Ga, Ru at 0.7 Å, Ga at 1.3 Å, Ga at 2.0 Å", "on_the_relaxed_bare_face": "each element's outermost atom lies at a depth of 0.0 Å for Ga and 0.7 Å for Ru", "hse06_gap_eV": 0.59, "r2scan_rvv10_gap_without_spin_orbit_coupling_eV": 0.28, "spin_orbit_coupling_included": true, "bare_ionisation_energy_eV": 4.7, "bare_electron_affinity_eV": 4.11}, "film": {"formula": "ZnO2H2", "space_group": "P2_12_12_1", "lattice_lengths_A": [4.765, 5.058, 8.44], "face": "(010)", "cells_in_the_ending": 1, "outer_planes_before_relaxing": "ZnOH₂, O at 0.4 Å, ZnOH₂ at 1.1 Å, O at 1.4 Å", "on_the_relaxed_bare_face": "each element's outermost atom lies at a depth of 0.0 Å for O, 0.0 Å for H and 0.6 Å for Zn", "note": "The lattice lengths are the unstrained crystal's, and the bare levels the strained film's.", "hse06_gap_eV": 4.92, "r2scan_rvv10_gap_without_spin_orbit_coupling_eV": 3.35, "spin_orbit_coupling_included": true, "bare_ionisation_energy_eV": 8.11, "bare_electron_affinity_eV": 3.19}, "fit": "1 cell of ZnO₂H₂(010) on 2 of RuGa₂(010), with [100] along [100], in 40.9 Å² and 146 atoms; the film is strained by +2.7% and −1.1% in the plane and −1.0% along its normal", "values": {"valence_offset_eV": -3.8, "conduction_offset_eV": 0.53, "work_of_separation_J_per_m2": 1.32, "shortest_distance_across_A": 1.98, "interface_dipole_eV": -0.39, "alignment": "straddling (type I), with the lower conduction edge in RuGa₂ and the higher valence edge in RuGa₂"}, "standard_errors": {}, "definitions": {"valence_offset_eV": "The film's valence edge less the substrate's.", "conduction_offset_eV": "The film's conduction edge less the substrate's.", "work_of_separation_J_per_m2": "The energy to part the interface into two relaxed slabs, with the film still strained.", "shortest_distance_across_A": "The shortest distance between an atom of the substrate and one of the film.", "interface_dipole_eV": "How far joining raises the film's levels against the substrate's, from where a common vacuum level puts them."}, "search": ["the learned potential PET-MAD, with D3's dispersion, relaxed 32 placings, and has a work of separation of 1.27 J/m² for this one", "RuGa₂ ends, before relaxing and in one cell of its face, in Ga, Ru at 0.7 Å, Ga at 1.3 Å, Ga at 2.0 Å", "ZnO₂H₂ ends, before relaxing and in one cell of its face, in ZnOH₂, O at 0.4 Å, ZnOH₂ at 1.1 Å, O at 1.4 Å", "ZnO₂H₂ is chiral, and the search may have laid it in either hand"], "other_endings": [], "bonding": "shortest distance across 1.98 Å (O–Ga, the film's atom first); contacts within 1.17 times their covalent radii and 0.7 Å of both atoms' shortest: O–Ga 2.4 per nm² at 1.98 Å, O–Ru 2.4 per nm² at 2.19 Å, Zn–Ru 2.4 per nm² at 2.50 Å", "structure": {"cell_A": [[4.714, 0.0, 0.0], [0.0, 8.668, 0.0], [0.0, 0.0, 56.0]], "symbols": "Ga Ru Ga Ga Ru Ga Ga Ru Ga Ga Ru Ga Ga Ru Ga Ga Ru Ga Ga Ru Ga Ga Ru Ga Ga Ru Ga Ga Ru Ga Ga Ru Ga Ga Ru Ga Ga Ru Ga Ga Ru Ga Ga Ru Ga Ga Ru Ga Ga Ru Ga Ga Ru Ga Ga Ru Ga Ga Ru Ga Ga Ru Ga Ga Ru Ga O H Zn H O O H Zn H O O H Zn H O O H Zn H O O H Zn H O O H Zn H O O H Zn H O O H Zn H O O H Zn H O O H Zn H O O H Zn H O O H Zn H O O H Zn H O O H Zn H O O H Zn H O O H Zn H O", "substrate_atoms": 66, "positions_from_the_learned_potential_A": [[0.02, 8.65, 6.98], [1.19, 2.16, 7.73], [2.37, 8.67, 8.17], [3.54, 2.17, 8.82], [0.0, 8.67, 9.69], [1.18, 2.16, 10.25], [2.36, 8.66, 10.98], [3.54, 2.17, 11.68], [0.0, 0.0, 12.29], [1.18, 2.17, 13.01], [2.36, 0.0, 13.67], [3.54, 2.17, 14.33], [0.0, 0.0, 15.05], [1.18, 2.17, 15.71], [2.36, 0.0, 16.37], [3.54, 2.17, 17.09], [0.0, 0.0, 17.75], [1.18, 2.17, 18.41], [2.36, 0.0, 19.13], [3.54, 2.17, 19.79], [0.0, 0.0, 20.45], [1.18, 2.17, 21.17], [2.36, 0.0, 21.83], [3.54, 2.17, 22.49], [0.0, 0.0, 23.21], [1.18, 2.17, 23.83], [2.36, 0.02, 24.51], [3.53, 2.17, 25.28], [0.0, 0.03, 25.84], [1.17, 2.16, 26.81], [2.46, 8.66, 27.3], [3.48, 2.19, 27.94], [0.12, 0.02, 28.47], [2.38, 4.32, 6.98], [3.55, 6.49, 7.73], [0.02, 4.33, 8.17], [1.19, 6.5, 8.82], [2.36, 4.33, 9.69], [3.54, 6.5, 10.25], [0.0, 4.33, 10.98], [1.18, 6.5, 11.68], [2.36, 4.33, 12.29], [3.54, 6.5, 13.01], [0.0, 4.33, 13.67], [1.18, 6.5, 14.33], [2.36, 4.33, 15.05], [3.54, 6.5, 15.71], [0.0, 4.33, 16.37], [1.18, 6.5, 17.09], [2.36, 4.33, 17.75], [3.54, 6.5, 18.41], [0.0, 4.33, 19.13], [1.18, 6.5, 19.79], [2.36, 4.33, 20.45], [3.54, 6.5, 21.17], [0.0, 4.33, 21.83], [1.18, 6.5, 22.49], [2.36, 4.33, 23.21], [3.54, 6.5, 23.84], [4.71, 4.32, 24.53], [1.19, 6.51, 25.18], [2.34, 4.31, 25.82], [3.56, 6.48, 26.63], [0.04, 4.31, 27.33], [1.2, 6.53, 27.71], [2.45, 4.52, 28.42], [4.33, 4.73, 49.02], [3.6, 5.47, 48.97], [3.53, 3.2, 48.4], [4.48, 0.89, 48.69], [2.44, 6.36, 48.71], [4.46, 1.56, 48.01], [2.73, 6.99, 48.02], [1.11, 5.29, 47.95], [1.23, 2.65, 47.78], [1.84, 3.37, 47.55], [3.25, 7.72, 46.37], [3.95, 7.03, 46.31], [4.09, 0.76, 46.22], [2.51, 2.71, 46.09], [0.6, 6.01, 46.16], [2.94, 2.13, 45.42], [0.25, 5.38, 45.5], [1.74, 7.29, 45.22], [1.62, 1.06, 45.17], [0.9, 0.4, 45.06], [4.31, 4.74, 43.94], [3.58, 5.4, 43.81], [3.43, 3.0, 43.76], [0.25, 1.11, 43.61], [2.27, 6.44, 43.56], [4.62, 1.7, 42.9], [2.62, 7.02, 42.84], [1.06, 5.14, 42.7], [1.21, 2.75, 42.66], [1.95, 3.4, 42.53], [3.23, 7.73, 41.42], [3.97, 7.07, 41.3], [4.11, 0.8, 41.26], [2.55, 2.69, 41.11], [0.55, 6.04, 41.06], [2.91, 2.1, 40.4], [0.2, 5.45, 40.34], [1.75, 7.34, 40.19], [1.6, 1.06, 40.15], [0.87, 0.4, 40.02], [4.31, 4.74, 38.93], [3.58, 5.4, 38.8], [3.43, 3.0, 38.76], [0.25, 1.11, 38.6], [2.27, 6.44, 38.55], [4.62, 1.7, 37.89], [2.62, 7.02, 37.83], [1.06, 5.14, 37.69], [1.21, 2.75, 37.65], [1.95, 3.4, 37.52], [3.23, 7.73, 36.42], [3.97, 7.07, 36.29], [4.11, 0.8, 36.25], [2.55, 2.69, 36.11], [0.55, 6.04, 36.05], [2.91, 2.1, 35.39], [0.2, 5.45, 35.34], [1.75, 7.34, 35.19], [1.6, 1.06, 35.15], [0.87, 0.4, 35.01], [4.33, 4.71, 33.91], [3.63, 5.4, 33.77], [3.42, 3.0, 33.75], [0.26, 1.08, 33.59], [2.29, 6.42, 33.56], [4.61, 1.69, 32.89], [2.6, 7.02, 32.84], [1.14, 5.06, 32.73], [1.31, 2.69, 32.52], [2.02, 3.36, 32.41], [3.24, 7.67, 31.36], [4.01, 7.04, 31.29], [4.02, 0.79, 31.33], [2.74, 2.7, 30.57], [0.59, 6.0, 31.1], [2.98, 1.9, 30.07], [0.28, 5.4, 30.41], [1.92, 7.12, 30.03], [1.63, 1.07, 30.16], [0.9, 0.37, 30.23]], "relaxed_positions_A": [[0.02, 8.65, 6.98], [1.19, 2.16, 7.73], [2.37, 8.67, 8.17], [3.54, 2.17, 8.82], [0.0, 8.67, 9.69], [1.18, 2.16, 10.25], [2.36, 8.66, 10.98], [3.54, 2.17, 11.68], [0.0, 0.0, 12.29], [1.18, 2.17, 13.01], [2.36, 0.0, 13.67], [3.54, 2.17, 14.33], [0.0, 0.0, 15.05], [1.18, 2.17, 15.71], [2.36, 0.0, 16.37], [3.54, 2.17, 17.09], [0.0, 0.0, 17.75], [1.18, 2.17, 18.41], [2.36, 0.0, 19.13], [3.54, 2.17, 19.79], [0.0, 0.0, 20.45], [1.18, 2.17, 21.17], [2.36, 0.0, 21.83], [3.54, 2.17, 22.49], [0.0, 0.0, 23.21], [1.18, 2.17, 23.86], [2.37, 0.02, 24.51], [3.54, 2.18, 25.28], [0.02, 0.04, 25.86], [1.17, 2.17, 26.77], [2.47, 8.66, 27.26], [3.45, 2.23, 28.03], [0.14, 0.01, 28.48], [2.38, 4.32, 6.98], [3.55, 6.49, 7.73], [0.02, 4.33, 8.17], [1.19, 6.5, 8.82], [2.36, 4.33, 9.69], [3.54, 6.5, 10.25], [0.0, 4.33, 10.98], [1.18, 6.5, 11.68], [2.36, 4.33, 12.29], [3.54, 6.5, 13.01], [0.0, 4.33, 13.67], [1.18, 6.5, 14.33], [2.36, 4.33, 15.05], [3.54, 6.5, 15.71], [0.0, 4.33, 16.37], [1.18, 6.5, 17.09], [2.36, 4.33, 17.75], [3.54, 6.5, 18.41], [0.0, 4.33, 19.13], [1.18, 6.5, 19.79], [2.36, 4.33, 20.45], [3.54, 6.5, 21.17], [0.0, 4.33, 21.83], [1.18, 6.5, 22.49], [2.36, 4.33, 23.21], [3.53, 6.5, 23.87], [4.71, 4.33, 24.52], [1.19, 6.51, 25.19], [2.34, 4.3, 25.86], [3.56, 6.48, 26.63], [0.03, 4.33, 27.29], [1.21, 6.53, 27.74], [2.44, 4.55, 28.48], [4.34, 4.72, 49.06], [3.61, 5.46, 49.02], [3.54, 3.19, 48.45], [4.5, 0.88, 48.74], [2.46, 6.36, 48.76], [4.47, 1.55, 48.06], [2.74, 6.98, 48.07], [1.12, 5.28, 47.99], [1.24, 2.64, 47.83], [1.85, 3.36, 47.6], [3.26, 7.71, 46.42], [3.97, 7.02, 46.36], [4.1, 0.75, 46.27], [2.52, 2.7, 46.14], [0.61, 6.0, 46.21], [2.95, 2.12, 45.47], [0.26, 5.37, 45.54], [1.75, 7.28, 45.27], [1.63, 1.05, 45.21], [0.91, 0.39, 45.1], [4.32, 4.73, 43.98], [3.59, 5.39, 43.85], [3.44, 2.99, 43.81], [0.27, 1.1, 43.65], [2.28, 6.43, 43.6], [4.63, 1.69, 42.94], [2.63, 7.02, 42.89], [1.08, 5.13, 42.74], [1.22, 2.74, 42.71], [1.96, 3.39, 42.58], [3.24, 7.72, 41.47], [3.98, 7.06, 41.35], [4.12, 0.79, 41.3], [2.56, 2.68, 41.16], [0.56, 6.03, 41.1], [2.92, 2.09, 40.44], [0.21, 5.44, 40.39], [1.76, 7.33, 40.24], [1.61, 1.05, 40.2], [0.88, 0.39, 40.07], [4.32, 4.73, 38.98], [3.59, 5.39, 38.85], [3.44, 2.99, 38.8], [0.27, 1.1, 38.65], [2.28, 6.43, 38.6], [4.63, 1.69, 37.94], [2.63, 7.02, 37.88], [1.08, 5.13, 37.74], [1.22, 2.74, 37.7], [1.96, 3.39, 37.57], [3.24, 7.72, 36.46], [3.98, 7.06, 36.34], [4.12, 0.79, 36.29], [2.56, 2.68, 36.15], [0.56, 6.03, 36.1], [2.92, 2.09, 35.44], [0.21, 5.44, 35.38], [1.76, 7.33, 35.23], [1.61, 1.05, 35.19], [0.88, 0.39, 35.07], [4.33, 4.71, 33.98], [3.62, 5.39, 33.83], [3.42, 2.99, 33.79], [0.26, 1.08, 33.65], [2.29, 6.41, 33.6], [4.61, 1.68, 32.95], [2.59, 7.0, 32.87], [1.12, 5.07, 32.77], [1.31, 2.69, 32.56], [2.02, 3.36, 32.47], [3.2, 7.66, 31.4], [3.97, 7.03, 31.34], [4.0, 0.77, 31.38], [2.74, 2.72, 30.64], [0.53, 5.99, 31.17], [3.0, 1.92, 30.15], [0.25, 5.39, 30.47], [1.86, 7.11, 30.09], [1.6, 1.07, 30.22], [0.88, 0.38, 30.28]], "largest_force_eV_per_A": 0.036}, "notes_on_the_results": {"warnings": ["Alone, the slab of RuGa₂ has states deep in its gap, as a face that isn't fully reconstructed does. Its bare levels, the dipole and the work may therefore be far from a real surface's, and so may the line-up where the crystals hardly bond.", "The joined cell has next to no gap in r²SCAN, so the offsets depend on how the states there are filled."]}, "run_times": ["structure search with the learned potential PET-MAD and D3 (146 atoms): 681 s on 16 vCPUs (AMD EPYC).", "r²SCAN+rVV10 potentials and edges of a bulk crystal in our DFT code, 2 runs (6 to 20 atoms): 5 to 7 s each on 16 vCPUs (AMD EPYC).", "HSE06 band edges of a bulk crystal in our DFT code, 2 runs (6 to 20 atoms): 19 to 21 s each on 16 vCPUs (AMD EPYC).", "r²SCAN+rVV10 relaxation of a slab in our DFT code, 3 runs (66 to 146 atoms): 38 to 311 s each on 16 vCPUs (AMD EPYC).", "r²SCAN+rVV10 single point of a slab in our DFT code, 3 runs (66 to 146 atoms): 31 to 435 s each on 16 vCPUs (AMD EPYC, Intel Xeon)."]}